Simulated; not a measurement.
{"formula": "Fr2LaInCl6", "space_group": "Fm-3m", "property": "effective masses", "method": {"name": "r²SCAN+rVV10 without spin–orbit coupling or phonons, as the bare bands' conductivity masses, averaged over each edge's carriers at 300 K", "program": "The DFT code and BoltzTraP2 26.3.1", "known_error": "We have no test on bands as narrow as its electrons', whose masses depend strongly on the functional, and whose real carriers often hop as small polarons, while in our tests the holes' masses of nine semiconductors were 13% off HSE06's."}, "notes": ["The distance to the next band is the least at one k-point, among the states within 0.1 eV of the edge.", "A density-of-states mass gives the effective density of states at 300 K, and can lie under the conductivity mass where a band isn't parabolic.", "Values are capped at 50 mₑ. A heavier mass is only rough, and the interpolation's noise can make it far too light.", "The remaining notes are on the crystal's structure and ground state.", "Nearly all the compounds of Fr from which the hull is built are copies of like elements' compounds, so a missing competing phase is likelier than usual.", "The gap of a halide in r²SCAN+rVV10 is typically 25 to 35% too narrow, by our tests."], "structure": {"cell": {"a": 11.496}, "sites": [["Fr", "8c", 0.25, 0.25, 0.25], ["La", "4a", 0, 0, 0], ["In", "4b", 0.5, 0.5, 0.5], ["Cl", "24e", 0.24, 0, 0]], "relaxed_in": "r²SCAN+rVV10", "starting_structure": "a guess, made by putting other elements into a known structure and scaling its cell"}, "values": {"electron_mass_mₑ": "over 50", "electron_density_of_states_mass_mₑ": 24, "effective_density_of_conduction_states_at_300_K_per_cm3": 2.9e+21, "conduction_bottom_at": "Γ", "distance_to_the_next_conduction_band_eV": 0.03, "hole_mass_mₑ": 0.7, "hole_density_of_states_mass_mₑ": 1.6, "effective_density_of_valence_states_at_300_K_per_cm3": 5.3e+19, "valence_top_at": "L", "distance_to_the_next_valence_band_eV": 2.5}, "ground_state": {"method": "r²SCAN+rVV10", "program": "dft", "energy_above_hull_meV_per_atom": 78, "magnetic_order": "none"}, "notes_on_the_results": {"notes": ["Electrons, whose edge lies at Γ: 86 mₑ in all directions. Their density-of-states mass, with all bands and valleys, is 23.5 mₑ. At the edge's own wavevector, the next band lies 0.08 eV higher. Among the states within 0.1 eV of the edge, that vertical distance falls to about 0.03 eV."]}, "run_times": {"this_property": ["r²SCAN+rVV10 single point with band energies (10 atoms, 3×3×3 k-mesh, bands at 10 k-points): 13 s on 4 vCPUs (AMD EPYC).", "r²SCAN+rVV10 single point with band energies, 4 runs (10 atoms, 3×3×3 k-mesh): from 15 s (bands at 65 k-points) to 50 s (bands at 320 k-points) on 16 vCPUs (Intel Xeon), summing to 2.3 min.", "BoltzTraP2, band interpolation and Boltzmann transport (10 atoms, 12 bands, 148 irreducible k-points): 8 s on 4 vCPUs (Intel Xeon).", "Together these used 39 vCPU-minutes."]}}